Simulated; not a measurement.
{"series": "Adsorption of HfCl4 on α-Al₂O₃(0001)", "what_changes": "how the surface is ended", "about": "These values are gathered from the members' own records, and the series may have further members that aren't given here. A pair of members is compared in the methods that have both. The methods disagree on it if two put it in opposite orders, each by more than any stated margin, and it's otherwise too close to tell if one is within that margin. Signs are counted likewise. A percentage is null where the mean size is within the margin. Agreement between methods doesn't show that they're right.", "quantities": [{"quantity": "adsorption energy, in eV", "methods_and_checks": ["Plane-wave PAW DFT, with one adsorbate in a periodic slab's cell. A learned potential proposed the poses, r²SCAN+rVV10 relaxed the best, and the other functionals took its lowest structure, which they relaxed again on metals and left as it was elsewhere, so another form may be lower in them. Each value is for the lowest structure found in which the adsorbate stays whole, counted from the clean slab and the free adsorbate, and is negative for binding. A member that reacted in every start, or in effect in its lowest structure, is missing. Reactions weren't searched for and no barrier was calculated, so a member with no remark on a lower product may be only metastable too. Members can also differ in their cell, as each one's coverage shows, and unlike surfaces in their slab's thickness and in how fully they're ended."], "members": [{"member": "bare α-Al₂O₃(0001)", "note": "0.7 per nm²; Hf bonded to the surface's O at 2.07 Å; the search also met a lower product of a reaction, at -4.51 eV in r²SCAN+rVV10; its class is unchecked against measurements", "r²SCAN+rVV10": -4.37, "rev-vdW-DF2": -3.95, "RPBE-D3": -3.69, "HSE06-D3": -4.61, "ωB97M-V": -4.49}, {"member": "chlorinated α-Al₂O₃(0001), with 5.1 terminal Cl and 5.1 bridging OH per nm²", "note": "0.7 per nm²; Hf bonded to the surface's Cl at 2.59 Å; its class is unchecked against measurements", "r²SCAN+rVV10": -0.35, "rev-vdW-DF2": -0.22, "RPBE-D3": -0.07, "HSE06-D3": -0.51, "ωB97M-V": -0.42}, {"member": "fluorinated α-Al₂O₃(0001), with 15.3 bridging F per nm²", "note": "0.7 per nm²; no bond to the surface; its class is unchecked against measurements", "r²SCAN+rVV10": -0.36, "rev-vdW-DF2": -0.3, "RPBE-D3": -0.39, "HSE06-D3": -0.54, "ωB97M-V": -0.39}, {"member": "fluorinated α-Al₂O₃(0001), with 5.1 terminal F and 5.1 bridging F per nm²", "note": "0.7 per nm²; Hf bonded to the surface's F at 2.12 Å; its class is unchecked against measurements", "r²SCAN+rVV10": -1.11, "rev-vdW-DF2": -0.87, "RPBE-D3": -0.73, "HSE06-D3": -1.17, "ωB97M-V": -1.11}, {"member": "hydroxylated α-Al₂O₃(0001), with 15.3 bridging OH per nm²", "note": "0.7 per nm²; Hf bonded to the surface's O at 2.20 Å, hydrogen-bonded; its class is unchecked against measurements", "r²SCAN+rVV10": -2.66, "rev-vdW-DF2": -2.36, "RPBE-D3": -2.19, "HSE06-D3": -2.93, "ωB97M-V": -2.86}, {"member": "hydroxylated α-Al₂O₃(0001), with 5.1 terminal OH and 5.1 bridging OH per nm²", "note": "0.7 per nm²; Hf bonded to the surface's O at 2.29 Å, hydrogen-bonded, with 1 O–H bond of the slab opened; its class is unchecked against measurements", "r²SCAN+rVV10": -2.07, "rev-vdW-DF2": -1.73, "RPBE-D3": -1.53, "HSE06-D3": -2.16, "ωB97M-V": -2.18}], "agreement": {"margin": 0.05, "all methods": {"on_each_member's_sign": {"agree": 6, "disagree": 0}, "on_each_pair's_order": {"agree": 14, "disagree": 0, "too_close_to_tell": 1}}, "rev-vdW-DF2 against r²SCAN+rVV10": {"on_each_member's_sign": {"agree": 6, "disagree": 0}, "on_each_pair's_order": {"agree": 14, "disagree": 0, "too_close_to_tell": 1}, "mean_difference": 0.248, "mean_absolute_difference_as_percent_of_the_mean_size": 13.6, "mean_absolute_difference_in_changes_between_members_as_percent_of_their_mean_size": 8.9}, "RPBE-D3 against r²SCAN+rVV10": {"on_each_member's_sign": {"agree": 6, "disagree": 0}, "on_each_pair's_order": {"agree": 14, "disagree": 0, "too_close_to_tell": 1}, "mean_difference": 0.387, "mean_absolute_difference_as_percent_of_the_mean_size": 21.8, "mean_absolute_difference_in_changes_between_members_as_percent_of_their_mean_size": 15.8}, "HSE06-D3 against r²SCAN+rVV10": {"on_each_member's_sign": {"agree": 6, "disagree": 0}, "on_each_pair's_order": {"agree": 14, "disagree": 0, "too_close_to_tell": 1}, "mean_difference": -0.167, "mean_absolute_difference_as_percent_of_the_mean_size": 9.2, "mean_absolute_difference_in_changes_between_members_as_percent_of_their_mean_size": 5.4}, "ωB97M-V against r²SCAN+rVV10": {"on_each_member's_sign": {"agree": 6, "disagree": 0}, "on_each_pair's_order": {"agree": 14, "disagree": 0, "too_close_to_tell": 1}, "mean_difference": -0.0883, "mean_absolute_difference_as_percent_of_the_mean_size": 4.9, "mean_absolute_difference_in_changes_between_members_as_percent_of_their_mean_size": 4.7}}}]}